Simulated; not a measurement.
{"property": "energy of slip along a plane", "host": "ScN", "host_structure": "rock-salt", "slip": "slip by 1/2[1 1 0] on (0 0 1)", "series": ["The slip by 1/2[1 1 0] on (0 0 1) in rock-salt crystals", "Slip in rock-salt ScN"], "definition": "It's the generalised stacking-fault energy: the excess over the perfect crystal, for each unit of area, as the crystal above a plane slips on that below. Its highest value is the unstable fault energy, and isn't a dislocation's Peierls barrier. On the straight path the atoms and the cell relax only along the normal. Its second half mirrors its first. No atom relaxes along the vector, and the plane keeps its smallest cell, so a lower route may exist. Where the plane has unlike gaps between its layers of atoms, the curve is for one of them, which the structure shows.", "method": "r²SCAN, with plane waves and PAW, in a leaning periodic cell of 20 atoms with no vacuum, and one slip plane in its 22 Å. The learned potential PET-MAD mapped 121 shifts, up to 1.1 Å to either side of the straight path. It found no route over 4% lower, and r²SCAN's top fell by under 2% when it was shaken and freed sideways. The plane waves faded out smoothly about a cutoff of 510 eV, with Gaussian smearing of 0.05 eV, and energies are taken to zero width. It was relaxed on 9×9×1 (generalised) k-points, and its energy is on 14×14×1. The DFT code's search for lower electronic states ran on each final structure, and included magnetic ones. HSE06, PBEsol and LDA repeated the highest points as single points on r²SCAN's structures, at 480, 480 and 480 eV. The structures were scaled by 0.993 for PBEsol and 0.985 for LDA, which brings the pure host to that functional's own volume. HSE06 took the coarser mesh, and its energies add r²SCAN's change from that to the finer one. There is no spin–orbit coupling, and no vibration or temperature. Neighbours are listed out to 2.74 Å, or to 1.22 times the nearest one's distance if that is more.", "known_errors": "The energy of slip hasn't been checked against measurements. Cells half as long again moved six curves' tops by 0.3% on average. A search on a wider grid, with about four times the points, found no lower unbroken path for any of 20 curves drawn at random.", "geometry_r2SCAN": {"vector_in_the_printed_cells_ang": [0.0, 3.18, 0.0], "its_length_ang": 3.18, "gap_between_the_atomic_planes_ang": 2.249}, "straight_path": {"highest_energy_mJ_per_m2": {"r2SCAN": 2522, "HSE06": 2559, "PBEsol": 2492, "LDA": 2691}, "agreement": "The methods agree on the sign. They span 199, or 8% of their mean size.", "its_share_of_the_vector": 0.5, "steepest_slope_r2SCAN_GPa": 28.68, "curve_r2SCAN": {"share_of_the_vector": [0.083, 0.167, 0.25, 0.333, 0.417, 0.5], "energy_mJ_per_m2": [262, 919, 1657, 2206, 2464, 2522], "restoring_stress_GPa": [18.93, 28.41, 25.54, 15.25, 5.02, -0.01], "expansion_along_the_normal_ang": [0.02, 0.08, 0.21, 0.45, 0.8, 0.97], "gap_on_the_mesh_eV": [0.45, 0.4, 0.34, 0.32, 0.32, 0.3], "shortest_distance_across_the_plane_ang": ["N–Sc 2.29", "Sc–N 2.42", "N–Sc 2.65", "N–Sc 2.99", "Sc–N 3.42", "N–N 3.69"]}, "at_the_highest_point_r2SCAN": {"on_the_coarser_mesh_mJ_per_m2": 2525, "nearest_inequivalent_atoms": [{"element": "Sc", "height_ang": -3.86, "neighbours_ang": "1 N at 2.193, 4 N at 2.249, 1 N at 2.254", "bader_charge_e": 1.87}, {"element": "N", "height_ang": -3.85, "neighbours_ang": "1 Sc at 2.185, 4 Sc at 2.249, 1 Sc at 2.260", "bader_charge_e": -1.87}, {"element": "N", "height_ang": -1.66, "neighbours_ang": "1 Sc at 2.193, 4 Sc at 2.249", "bader_charge_e": -1.88}, {"element": "Sc", "height_ang": 1.66, "neighbours_ang": "1 N at 2.185, 4 N at 2.249", "bader_charge_e": 1.87}], "cell_ang": [[3.18, 0.0, 0.0], [0.0, 3.18, 0.0], [0.0, -1.59, 23.461]], "atoms_ang": ["Sc 1.590 1.590 0.738", "N 0.000 0.000 0.738", "Sc 0.000 0.000 2.986", "N 1.590 1.590 2.987", "Sc 1.590 1.590 5.234", "N 0.000 0.000 5.233", "Sc 0.000 0.000 7.487", "N 1.590 1.590 7.494", "Sc 1.590 1.590 9.679", "N 0.000 0.000 9.680", "Sc 0.000 1.590 13.009", "N 1.590 0.000 13.008", "Sc 1.590 0.000 15.201", "N 0.000 1.590 15.194", "Sc 0.000 1.590 17.453", "N 1.590 0.000 17.455", "Sc 1.590 0.000 19.701", "N 0.000 1.590 19.701", "Sc 0.000 1.590 21.950", "N 1.590 0.000 21.950"]}}, "perfect_crystal_r2SCAN": {"space_group": "Fm-3m (225)", "unstrained_cell_to_which_the_indices_refer": {"a_ang": 4.498, "b_ang": 4.498, "c_ang": 4.498, "alpha": 90.0, "beta": 90.0, "gamma": 90.0}, "bulk_modulus_at_fixed_shape_and_sites_GPa": 213, "unstrained_gap_eV": 0.33, "atoms": [{"element": "Sc", "neighbours_ang": "6 N at 2.249", "bader_charge_e": 1.88}, {"element": "N", "neighbours_ang": "6 Sc at 2.249", "bader_charge_e": -1.88}]}, "run_times": ["r²SCAN relaxation of the perfect crystal, in the DFT code (2 atoms): 12 s on 8 vCPUs (AMD EPYC).", "a search of paths of slip on the learned potential PET-MAD (12 atoms): 50 s on 16 vCPUs (AMD EPYC).", "r²SCAN single points of the perfect crystal, in the DFT code (20 atoms): 163 s on 8 vCPUs (Intel Xeon).", "r²SCAN relaxations and single points along a slip, in the DFT code, 2 runs (20 atoms): 258 to 1,151 s each on 16 vCPUs (AMD EPYC, AMD EPYC 9755).", "HSE06 single points on r²SCAN's structures, in the DFT code (20 atoms): 369 s on 16 vCPUs (Intel Xeon).", "PBEsol search for the perfect crystal's volume, in the DFT code (2 atoms): 7 s on 8 vCPUs (AMD EPYC 9755).", "PBEsol single points on r²SCAN's structures, in the DFT code (20 atoms): 89 s on 16 vCPUs (AMD EPYC).", "LDA search for the perfect crystal's volume, in the DFT code (2 atoms): 6 s on 8 vCPUs (AMD EPYC 9755).", "LDA single points on r²SCAN's structures, in the DFT code (20 atoms): 128 s on 16 vCPUs (AMD EPYC 9755)."]}